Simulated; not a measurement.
{"material": "Pnma TiSi(001) on Fm-3m UN₂(111)", "family": "metals on semiconductors and insulators", "design": {"substrate": "UN2", "film": "TiSi", "fit": 1}, "method": "One abrupt interface between two stoichiometric slabs in vacuum, at 0 K, with the film strained to the substrate. Indices are on the axes of each space group's standard setting. Each crystal was relaxed beforehand in r²SCAN+rVV10 in VASP. The learned potential PET-MAD ranked its faces and endings, and with D3 chose the arrangement, and but for magnetic metals and some other magnets set the film's thinning and inner displacements and each slab's far face, which DFT holds as they are. r²SCAN+rVV10 in our DFT code (PAW, 480 eV, dipole correction) relaxed up to 6 Å on each side of the interface, and the same atoms of each slab alone, for up to three pairs of endings. The values are those of the pair with the highest work of separation less the cost of its two cuts, which is the potential's less what the bare slabs gain in DFT. Band edges are those of the unstrained bulk crystals in HSE06, plus any spin–orbit shift from r²SCAN in VASP, lined up by the atoms' potentials in each slab's middle, and followed to the interface along any field there.", "check_against_measurements": {"summary": "The barriers were compared with published measurements on 249 pairs, whatever face was measured and with a pair's two barriers related by its measured gap, and were 0.45 eV off for electrons and 0.53 for holes (root mean square), with the largest misses on wide gaps. Their differences between two substrates under one metal beat predicting none, though for electrons only narrowly without the gaps of over 5 eV, but those between two metals on one substrate didn't: they were 0.44 eV off against 0.38, though 70% of those measured at 0.2 eV or more had the right sign. The works were compared with those of 62 pairs, mostly from liquid drops on ceramics or glass and then raised by 28% (the median by which the solid metals' calculated surface energies exceed their liquids' measured surface tensions), and were 0.76 J/m² too high on average, most of all on nitrides, SiC and diamond, and their differences were worse than predicting none (1.04 against 0.54 J/m²). The dipole is unchecked. Where two metals' barriers were calculated to differ by 0.65 eV or more, the measured difference was typically a third of that, so a ranking of metals is the calculation's, and may not hold in real contacts. The 25 electron barriers that were calculated at 0.6 eV or less, with 1.5 eV or more for holes, were 0.5 eV too low on average. About a fifth of the library was added after this comparison: most of its magnets, ordered alloys and semimetals, every crystal of over 24 atoms, and those with Pr, Nd or a noble gas. Eleven electron barriers with those metals, seven of them Cr's, were then 0.77 eV off, or 0.43 without Cr on BN, which was 2.2 eV too low. Three more were stopped unfinished.", "properties": {"electron barrier": {"bar": "missed, with an error in a change of substrate of 0.63 eV, against a bar of 0.40 and 1.31 for predicting no change", "least_change_taken_as_resolved": "0.65 eV"}, "hole barrier": {"bar": "missed, with an error in a change of substrate of 0.80 eV, against a bar of 0.40 and 1.71 for predicting no change", "least_change_taken_as_resolved": "0.8 eV"}}, "failed": {"a barrier's change between two metals on one substrate": "an error of 0.44 eV, against a bar of 0.40 and 0.38 for predicting no change", "work of separation": "an error in a change of 1.04 J/m², against a bar of 0.45 and 0.54 for predicting no change"}}, "known_limit": "Against measurements of liquid metals on crystals with a gap, this method's works of separation did worse than predicting no change. They are those of ideal, clean faces, and can be many times the measured ones, above all on diamond, SiC and nitrides.", "warnings": ["Nothing tests how far the two crystals would react in time, or whether this interface could be grown. Other faces, endings or oxygen contents can give very different values."], "caution": "Some of these results are doubtful; see the notes after them.", "substrate": {"formula": "UN2", "space_group": "Fm-3m", "lattice_lengths_A": [5.252, 5.252, 5.252], "face": "(111)", "cells_in_the_ending": 1, "outer_planes_before_relaxing": "N, U at 0.8 Å, N at 1.5 Å", "on_the_relaxed_bare_face": "each element's outermost atom lies at a depth of 0.0 Å for N and 0.7 Å for U", "hse06_gap_eV": 1.34, "r2scan_rvv10_gap_without_spin_orbit_coupling_eV": 0.86, "spin_orbit_coupling_included": true, "bare_ionisation_energy_eV": 5.94, "bare_electron_affinity_eV": 4.59}, "film": {"formula": "TiSi", "space_group": "Pnma", "lattice_lengths_A": [6.5, 3.627, 4.988], "face": "(001)", "cells_in_the_ending": 1, "outer_planes_before_relaxing": "TiSi, TiSi at 1.2 Å, TiSi at 2.5 Å", "on_the_relaxed_bare_face": "each element's outermost atom lies at a depth of 0.0 Å for Si and 0.1 Å for Ti", "note": "The lattice lengths are the unstrained crystal's, and the bare levels the strained film's.", "bare_work_function_eV": 3.98}, "fit": "1 cell of TiSi(001) on 2 of UN₂(111), with [010] along [10-1], in 23.9 Å² and 68 atoms; the film is strained by +2.4% and −1.0% in the plane and −0.3% along its normal", "values": {"electron_barrier_eV": 0.2, "hole_barrier_eV": 1.14, "work_of_separation_J_per_m2": 2.84, "shortest_distance_across_A": 1.78, "interface_dipole_eV": -0.81}, "standard_errors": {"electron_barrier_eV": 0.2, "hole_barrier_eV": 0.2, "interface_dipole_eV": 0.2}, "definitions": {"electron_barrier_eV": "The substrate's conduction edge less the Fermi level.", "hole_barrier_eV": "The Fermi level less the substrate's valence edge.", "work_of_separation_J_per_m2": "The energy to part the interface into two relaxed slabs, with the film still strained.", "shortest_distance_across_A": "The shortest distance between an atom of the substrate and one of the film.", "interface_dipole_eV": "How far joining raises the film's levels against the substrate's, from where a common vacuum level puts them.", "standard_errors": "Rough allowances for tied endings, a field in a slab, charge in r²SCAN's bands or a semimetal's gap on the k-mesh. They aren't statistical, and leave out the method's own error."}, "search": ["the learned potential PET-MAD, with D3's dispersion, relaxed 32 placings, and has a work of separation of 3.62 J/m² for this one", "UN₂ ends, before relaxing and in one cell of its face, in N, U at 0.8 Å, N at 1.5 Å", "TiSi ends, before relaxing and in one cell of its face, in TiSi, TiSi at 1.2 Å, TiSi at 2.5 Å"], "other_endings": [], "bonding": "shortest distance across 1.78 Å (Si–N, the film's atom first); contacts within 1.17 times their covalent radii and 0.7 Å of both atoms' shortest: Si–N 4.2 per nm² at 1.78 Å, Ti–N 16.7 per nm² at 2.13–2.31 Å, Si–U 4.2 per nm² at 3.54 Å", "structure": {"cell_A": [[3.714, 0.0, 0.0], [0.0, 6.433, 0.0], [0.0, 0.0, 50.4]], "symbols": "N U N N U N N U N N U N N U N N U N N U N N U N N U N N U N N U N N U N N U N N U N N U N N U N Ti Si Si Ti Ti Si Si Ti Ti Si Si Ti Ti Si Si Ti Ti Si Si Ti", "substrate_atoms": 48, "positions_from_the_learned_potential_A": [[1.86, 1.07, 7.63], [3.71, 2.14, 8.39], [1.86, 3.21, 9.14], [0.0, 2.14, 10.66], [3.71, 6.43, 11.4], [1.86, 1.07, 12.15], [0.0, 0.0, 13.63], [1.86, 1.07, 14.39], [3.71, 2.14, 15.14], [1.86, 1.07, 16.66], [0.0, 2.14, 17.42], [0.0, 0.0, 18.18], [0.0, 2.14, 19.69], [0.0, 0.0, 20.45], [1.86, 1.07, 21.21], [0.0, 0.0, 22.73], [1.86, 1.07, 23.48], [0.0, 2.14, 24.24], [1.86, 1.08, 25.74], [3.71, 2.14, 26.45], [0.0, 0.04, 27.27], [3.71, 2.18, 28.92], [3.71, 0.03, 29.47], [1.86, 0.7, 30.73], [0.0, 4.29, 7.63], [1.86, 5.36, 8.39], [0.0, 6.43, 9.14], [1.86, 5.36, 10.66], [1.85, 3.21, 11.4], [3.71, 4.29, 12.15], [1.86, 3.22, 13.63], [0.0, 4.29, 14.39], [1.86, 5.36, 15.14], [0.0, 4.29, 16.66], [1.86, 5.36, 17.42], [1.86, 3.22, 18.18], [1.86, 5.36, 19.69], [1.86, 3.22, 20.45], [0.0, 4.29, 21.21], [1.86, 3.22, 22.73], [0.0, 4.29, 23.48], [1.86, 5.36, 24.24], [3.71, 4.28, 25.77], [1.86, 5.36, 26.47], [1.86, 3.18, 27.29], [1.86, 5.33, 28.76], [1.86, 3.23, 29.42], [3.71, 4.52, 30.62], [1.86, 1.65, 42.68], [0.0, 6.42, 42.77], [0.0, 3.28, 41.84], [1.86, 5.09, 41.64], [0.0, 0.92, 40.33], [1.86, 2.72, 40.3], [1.86, 5.92, 39.23], [0.0, 4.12, 39.19], [1.86, 1.84, 37.89], [0.0, 0.05, 37.82], [0.0, 3.27, 36.77], [1.86, 5.05, 36.72], [0.0, 0.92, 35.45], [1.86, 2.68, 35.27], [1.86, 5.94, 34.35], [0.0, 4.17, 34.29], [1.86, 1.72, 32.55], [0.0, 0.08, 33.07], [0.0, 3.32, 31.92], [1.86, 5.21, 31.79]], "relaxed_positions_A": [[1.86, 1.07, 7.63], [3.71, 2.14, 8.39], [1.86, 3.21, 9.14], [0.0, 2.14, 10.66], [3.71, 6.43, 11.4], [1.86, 1.07, 12.15], [0.0, 0.0, 13.63], [1.86, 1.07, 14.39], [3.71, 2.14, 15.14], [1.86, 1.07, 16.66], [0.0, 2.14, 17.42], [0.0, 0.0, 18.18], [0.0, 2.14, 19.69], [0.0, 0.0, 20.45], [1.86, 1.07, 21.21], [0.0, 0.0, 22.73], [1.86, 1.07, 23.48], [0.0, 2.14, 24.24], [1.86, 1.09, 25.75], [3.71, 2.13, 26.49], [0.0, 0.04, 27.29], [3.71, 2.17, 28.92], [3.71, 0.03, 29.54], [1.86, 0.75, 30.69], [0.0, 4.29, 7.63], [1.86, 5.36, 8.39], [0.0, 6.43, 9.14], [1.86, 5.36, 10.66], [1.85, 3.21, 11.4], [3.71, 4.29, 12.15], [1.86, 3.22, 13.63], [0.0, 4.29, 14.39], [1.86, 5.36, 15.14], [0.0, 4.29, 16.66], [1.86, 5.36, 17.42], [1.86, 3.22, 18.18], [1.86, 5.36, 19.69], [1.86, 3.22, 20.45], [0.0, 4.29, 21.21], [1.86, 3.22, 22.73], [0.0, 4.29, 23.48], [1.86, 5.36, 24.24], [3.71, 4.27, 25.78], [1.86, 5.37, 26.51], [1.86, 3.18, 27.33], [1.86, 5.32, 28.78], [1.86, 3.2, 29.48], [3.71, 4.51, 30.65], [1.86, 1.67, 42.76], [-0.0, 6.44, 42.85], [-0.0, 3.3, 41.93], [1.86, 5.11, 41.72], [-0.0, 0.94, 40.41], [1.86, 2.74, 40.39], [1.86, 5.93, 39.31], [0.0, 4.14, 39.27], [1.86, 1.86, 37.97], [0.0, 0.07, 37.91], [0.0, 3.29, 36.85], [1.86, 5.08, 36.8], [0.0, 0.94, 35.51], [1.86, 2.72, 35.34], [1.86, 5.98, 34.41], [0.0, 4.21, 34.35], [1.86, 1.72, 32.59], [0.0, 0.07, 33.08], [0.0, 3.32, 31.97], [1.86, 5.2, 31.85]], "largest_force_eV_per_A": 0.027}, "notes_on_the_results": {"warnings": ["The Fermi level has reached r²SCAN's own conduction band, whose carriers hold it back, so the barriers are less sure. The edges are read just behind the relaxed atoms."]}, "run_times": ["structure search with the learned potential PET-MAD and D3 (68 atoms): 188 s on 16 vCPUs (AMD EPYC).", "r²SCAN+rVV10 potentials and edges of a bulk crystal in our DFT code (3 atoms): 7 s on 16 vCPUs (AMD EPYC).", "HSE06 band edges of a bulk crystal in our DFT code (3 atoms): 11 s on 16 vCPUs (AMD EPYC).", "r²SCAN+rVV10 relaxation of a slab in our DFT code, 2 runs (48 to 68 atoms): 845 to 1,791 s each on 16 vCPUs (Intel Xeon).", "r²SCAN+rVV10 single point of a slab in our DFT code, 2 runs (48 to 68 atoms): 548 to 1,564 s each on 16 vCPUs (Intel Xeon).", "r²SCAN+rVV10 relaxation of a slab in our DFT code (20 atoms): 42 s on 16 vCPUs (Intel Xeon).", "r²SCAN+rVV10 single point of a slab in our DFT code (20 atoms): 26 s on 16 vCPUs (Intel Xeon)."]}